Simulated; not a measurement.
{"formula": "Fr2S2O7", "space_group": "P-1", "property": "Bader charges", "method": {"name": "r²SCAN, with Bader's analysis of the density", "program": "our DFT code", "known_error": "In our tests on over 100 crystals, our DFT code's and VASP's mean charges of an element differed by 0.01 e in the median, and by about 0.3 e at most, in perchlorates, where our DFT code's match a calculation with all the electrons."}, "notes": ["Sites are numbered by element in the order of the structure's list, and are given only where an element's atoms differ by 0.05 e or more.", "A Bader charge is not an oxidation state: in a salt it's usually smaller, and in an alloy it also counts how the atoms share the space.", "Our own script averages the atoms' charges, and gives any maximum of the density on a bond between two like atoms of a non-metal or metalloid to those atoms.", "The values leave out spin–orbit coupling.", "The remaining notes are on the crystal's structure and ground state.", "Nearly all the compounds of Fr from which the hull is built are copies of like elements' compounds, so a missing competing phase is likelier than usual.", "The gap in r²SCAN is typically 20 to 30% too narrow, by our tests."], "caution": "The crystal's structure or ground state is in some doubt; see the notes after the results.", "values": {"mean_charges_e": {"Fr": 0.95, "S": 3.96, "O": -1.4}, "charges_of_unlike_sites_e": {"O1": -1.42, "O2": -1.41, "O3": -1.43, "O4": -1.43, "O5": -1.42, "O6": -1.42, "O7": -1.28}, "mean_basin_volumes_Å3": {"Fr": 41.0, "S": 4.0, "O": 17.9}}, "structure": {"cell": {"a": 7.1, "b": 8.243, "c": 8.197, "alpha": 80.73, "beta": 85.76, "gamma": 71.8}, "sites": [["Fr", "2i", 0.1955, 0.3455, 0.321], ["Fr", "2i", 0.2526, 0.968, 0.8072], ["S", "2i", 0.2895, 0.8208, 0.3442], ["S", "2i", 0.3568, 0.391, 0.8175], ["O", "2i", 0.1295, 0.766, 0.4308], ["O", "2i", 0.3157, 0.5655, 0.8509], ["O", "2i", 0.2285, 0.9475, 0.1977], ["O", "2i", 0.2273, 0.3703, 0.6986], ["O", "2i", 0.4182, 0.8643, 0.4478], ["O", "2i", 0.3864, 0.2594, 0.962], ["O", "2i", 0.4223, 0.639, 0.2774]], "relaxed_in": "r²SCAN", "starting_structure": "a guess, made by putting other elements into another crystal's structure, with its cell estimated from like compounds, by learned potentials and a fit to DFT's volumes"}, "ground_state": {"method": "r²SCAN", "program": "our DFT code", "energy_above_hull_meV_per_atom": 0, "magnetic_order": "none"}, "notes_on_the_results": {"notes": ["The basins leave out 4% of the cell, where the density is under 0.001 electrons per bohr³.", "The remaining notes are on the crystal's structure and ground state.", "The crystal's relaxation moved far from the starting structure."]}, "run_times": {"this_property": ["Our DFT code, r²SCAN single point with Bader charges (22 atoms, 96 k-points): 53 s on 16 vCPUs (Intel Xeon)."]}}